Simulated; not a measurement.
{"series": "Local modes of N on a site of O paired with another defect, in quartz-type GeO₂", "what_changes": "the partner, with the pair's charge", "about": "These values are gathered from the members' own records, and the series may have further members that aren't given here. A pair of members is compared in the methods that have both. The methods disagree on it if two put it in opposite orders, each by more than any stated margin, and it's otherwise too close to tell if one is within that margin. Signs are counted likewise. A percentage is null where the mean size is within the margin. Agreement between methods doesn't show that they're right.", "quantities": [{"quantity": "the harmonic wavenumber of the highest local vibrational mode of the defect's light atoms and their neighbours, in cm⁻¹", "methods_and_checks": ["Plane-wave PAW DFT in VASP, by finite displacements, in cells of 64 to 224 sites. Each method relaxes the defect itself, on one fixed lattice. A mode counts as local only outside the host's phonon bands, so a defect with none may still vibrate faster than one whose mode lies in a gap between them. Another method's value is for the mode that is highest in r²SCAN, though it may not be that method's own highest. It's r²SCAN's value times their ratio, which may be from a smaller cell or fewer k-points. A small v is a vacancy. For modes of heavier atoms, r²SCAN passed a check against 45 measured lines in semiconductors, with none in an oxide. It found no mode for one. Its harmonic values of the rest were 2.0% off on average and 9% at worst, and its changes between defects in one host were 8% off, with the right sign in 269 of the 270 that were over 3%. HSE06 was about 2% off, and PBEsol and RPBE 3 to 4% too low."], "members": [{"member": "N_O–N_O(+1)", "note": "In r²SCAN it lies 16% above the host's phonon bands. The light atom with the largest share is N (51%), which is nearest to N at 1.37 Å and Ge at 1.93 Å.", "r²SCAN": 1146.0, "HSE06": 1219.0, "PBEsol": 1159.0, "RPBE": 1134.0}, {"member": "Al_Ge–N_O(+1)", "note": "In r²SCAN it lies 18% above the host's phonon bands. The light atom with the largest share is N (57%), which is nearest to O at 1.34 Å and Ge at 1.93 Å.", "r²SCAN": 1166.0, "HSE06": 1263.0, "PBEsol": 1186.0, "RPBE": 1129.0}, {"member": "N_O–P_Ge(0)", "note": "In r²SCAN it lies 27% above the host's phonon bands. The light atom with the largest share is N (76%), which is nearest to P at 1.54 Å and Ge at 1.75 Å.", "r²SCAN": 1256.0, "HSE06": 1285.0, "PBEsol": 1223.0, "RPBE": 1201.0}], "agreement": {"margin": 10.0, "all methods": {"on_each_member's_sign": {"agree": 3, "disagree": 0}, "on_each_pair's_order": {"agree": 2, "disagree": 0, "too_close_to_tell": 1}}, "HSE06 against r²SCAN": {"on_each_member's_sign": {"agree": 3, "disagree": 0}, "on_each_pair's_order": {"agree": 3, "disagree": 0}, "mean_difference": 66.3, "mean_absolute_difference_as_percent_of_the_mean_size": 5.6, "mean_absolute_difference_in_changes_between_members_as_percent_of_their_mean_size": 61.8}, "PBEsol against r²SCAN": {"on_each_member's_sign": {"agree": 3, "disagree": 0}, "on_each_pair's_order": {"agree": 3, "disagree": 0}, "mean_difference": 0.0, "mean_absolute_difference_as_percent_of_the_mean_size": 1.8, "mean_absolute_difference_in_changes_between_members_as_percent_of_their_mean_size": 48.2}, "RPBE against r²SCAN": {"on_each_member's_sign": {"agree": 3, "disagree": 0}, "on_each_pair's_order": {"agree": 2, "disagree": 0, "too_close_to_tell": 1}, "mean_difference": -34.7, "mean_absolute_difference_as_percent_of_the_mean_size": 2.9, "mean_absolute_difference_in_changes_between_members_as_percent_of_their_mean_size": 39.1}}}]}